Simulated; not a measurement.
{"material": "Fd-3m LaRu₂(110) on I-42d CuBS₂(101)", "family": "metals on semiconductors and insulators", "design": {"substrate": "CuBS2", "film": "LaRu2", "fit": 1}, "method": "One abrupt interface between two stoichiometric slabs in vacuum, at 0 K, with the film strained to the substrate. Indices are on the axes of each space group's standard setting. Each crystal was relaxed beforehand in r²SCAN+rVV10 in VASP. The learned potential PET-MAD ranked its faces and endings, and with D3 chose the arrangement, and but for magnetic metals and some other magnets set the film's thinning and inner displacements and each slab's far face, which DFT holds as they are. r²SCAN+rVV10 in our DFT code (PAW, 480 eV, dipole correction) relaxed up to 6 Å on each side of the interface, and the same atoms of each slab alone, for up to three pairs of endings. The values are those of the pair with the highest work of separation less the cost of its two cuts, which is the potential's less what the bare slabs gain in DFT. Band edges are those of the unstrained bulk crystals in HSE06, plus any spin–orbit shift from r²SCAN in VASP, lined up by the atoms' potentials in each slab's middle, and followed to the interface along any field there.", "check_against_measurements": {"summary": "The barriers were compared with published measurements on 249 pairs, whatever face was measured and with a pair's two barriers related by its measured gap, and were 0.45 eV off for electrons and 0.53 for holes (root mean square), with the largest misses on wide gaps. Their differences between two substrates under one metal beat predicting none, though for electrons only narrowly without the gaps of over 5 eV, but those between two metals on one substrate didn't: they were 0.44 eV off against 0.38, though 70% of those measured at 0.2 eV or more had the right sign. The works were compared with those of 62 pairs, mostly from liquid drops on ceramics or glass and then raised by 28% (the median by which the solid metals' calculated surface energies exceed their liquids' measured surface tensions), and were 0.76 J/m² too high on average, most of all on nitrides, SiC and diamond, and their differences were worse than predicting none (1.04 against 0.54 J/m²). The dipole is unchecked. Where two metals' barriers were calculated to differ by 0.65 eV or more, the measured difference was typically a third of that, so a ranking of metals is the calculation's, and may not hold in real contacts. The 25 electron barriers that were calculated at 0.6 eV or less, with 1.5 eV or more for holes, were 0.5 eV too low on average. About a fifth of the library was added after this comparison: most of its magnets, ordered alloys and semimetals, every crystal of over 24 atoms, and those with Pr, Nd or a noble gas. Eleven electron barriers with those metals, seven of them Cr's, were then 0.77 eV off, or 0.43 without Cr on BN, which was 2.2 eV too low. Three more were stopped unfinished.", "properties": {"electron barrier": {"bar": "missed, with an error in a change of substrate of 0.63 eV, against a bar of 0.40 and 1.31 for predicting no change", "least_change_taken_as_resolved": "0.65 eV"}, "hole barrier": {"bar": "missed, with an error in a change of substrate of 0.80 eV, against a bar of 0.40 and 1.71 for predicting no change", "least_change_taken_as_resolved": "0.8 eV"}}, "failed": {"a barrier's change between two metals on one substrate": "an error of 0.44 eV, against a bar of 0.40 and 0.38 for predicting no change", "work of separation": "an error in a change of 1.04 J/m², against a bar of 0.45 and 0.54 for predicting no change"}}, "known_limit": "Against measurements of liquid metals on crystals with a gap, this method's works of separation did worse than predicting no change. They are those of ideal, clean faces, and can be many times the measured ones, above all on diamond, SiC and nitrides. Our DFT code often warns that a k-mesh, which is shifted off Γ, lacks the crystal's symmetry. For 107 bulk crystals with that warning, the HSE06 gaps were within 0.1 eV of VASP's. Its effect on the slabs is untested.", "warnings": ["Nothing tests how far the two crystals would react in time, or whether this interface could be grown. Other faces, endings or oxygen contents can give very different values."], "caution": "Some of these results are doubtful; see the notes after them.", "substrate": {"formula": "CuBS2", "space_group": "I-42d", "lattice_lengths_A": [4.974, 4.974, 9.012], "face": "(101)", "cells_in_the_ending": 1, "outer_planes_before_relaxing": "Cu, S at 0.5 Å, Cu at 1.1 Å, S at 1.9 Å", "on_the_relaxed_bare_face": "each element's outermost atom lies at a depth of 0.0 Å for S, 0.1 Å for Cu and 1.8 Å for B", "hse06_gap_eV": 2.74, "r2scan_rvv10_gap_without_spin_orbit_coupling_eV": 1.91, "spin_orbit_coupling_included": true, "bare_ionisation_energy_eV": 5.6, "bare_electron_affinity_eV": 2.87}, "film": {"formula": "LaRu2", "space_group": "Fd-3m", "lattice_lengths_A": [7.657, 7.657, 7.657], "face": "(110)", "cells_in_the_ending": 1, "outer_planes_before_relaxing": "Ru₂, La₂Ru₂ at 1.4 Å, Ru₂ at 2.7 Å", "on_the_relaxed_bare_face": "each element's outermost atom lies at a depth of 0.0 Å for La and 0.0 Å for Ru", "note": "The lattice lengths are the unstrained crystal's, and the bare levels the strained film's.", "bare_work_function_eV": 3.54}, "fit": "2 cells of LaRu₂(110) on 3 of CuBS₂(101), with [1-12] along [1-3-1], in 76.8 Å² and 180 atoms; the film is strained by −2.6% and −4.9% in the plane and +5.6% along its normal", "values": {"electron_barrier_eV": 1.53, "hole_barrier_eV": 1.2, "work_of_separation_J_per_m2": 2.47, "shortest_distance_across_A": 2.27, "interface_dipole_eV": -0.85}, "standard_errors": {}, "definitions": {"electron_barrier_eV": "The substrate's conduction edge less the Fermi level.", "hole_barrier_eV": "The Fermi level less the substrate's valence edge.", "work_of_separation_J_per_m2": "The energy to part the interface into two relaxed slabs, with the film still strained.", "shortest_distance_across_A": "The shortest distance between an atom of the substrate and one of the film.", "interface_dipole_eV": "How far joining raises the film's levels against the substrate's, from where a common vacuum level puts them."}, "search": ["the learned potential PET-MAD, with D3's dispersion, relaxed 120 placings of 6 pairs of endings, and has a work of separation of 2.64 J/m² for this one", "CuBS₂ ends, before relaxing and in one cell of its face, in Cu, S at 0.5 Å, Cu at 1.1 Å, S at 1.9 Å", "LaRu₂ ends, before relaxing and in one cell of its face, in Ru₂, La₂Ru₂ at 1.4 Å, Ru₂ at 2.7 Å"], "other_endings": ["in the same DFT with LaRu₂ ending in La₂Ru₂, Ru₂ at 1.4 Å, La₂Ru₂ at 2.7 Å, which ranks 0.29 J/m² behind: electron barrier 1.27 eV, hole barrier 1.46 eV, dipole −1.25 eV and work of separation 2.22 J/m², with a bare work function of 2.89 eV for LaRu₂ and Ru–S nearest across (its joined cell's furthest atom, of Cu, moved 1.97 Å; less sure, for a rearranged joined cell and the start of a reaction or of mixing)", "in the same DFT with LaRu₂ ending in Ru, La₂Ru₂ at 1.4 Å, Ru₂ at 2.7 Å (the cut goes through a plane of Ru₂, and leaves it partly filled, with Ru), which ranks 0.31 J/m² behind: electron barrier 1.71 eV, hole barrier 1.02 eV, dipole −1.26 eV and work of separation 2.10 J/m², with a bare work function of 3.32 eV for LaRu₂ and Ru–S nearest across (its joined cell's furthest atom, of Cu, moved 1.86 Å; less sure, for a rearranged joined cell and the start of a reaction or of mixing)"], "bonding": "shortest distance across 2.27 Å (Ru–S, the film's atom first); contacts within 1.17 times their covalent radii and 0.7 Å of both atoms' shortest: Ru–S 6.5 per nm² at 2.27–2.73 Å, Ru–Cu 20.8 per nm² at 2.49–2.78 Å, La–S 2.6 per nm² at 2.89–3.27 Å, La–Cu 7.8 per nm² at 2.95–3.35 Å", "structure": {"cell_A": [[7.462, 5.147, 0.0], [-7.462, 5.147, 0.0], [0.0, 0.0, 48.0]], "symbols": "S B S B S Cu S Cu S B S B S Cu S Cu S B S B S Cu S Cu S B S B S Cu S Cu S B S B S Cu S Cu S B S B S Cu S Cu S B S B S Cu S Cu S B S B S Cu S Cu S B S B S Cu S Cu S B S B S Cu S Cu S B S B S Cu S Cu S B S B S Cu S Cu S B S B S Cu S Cu S B S B S Cu S Cu S B S B S Cu S Cu La La Ru Ru Ru Ru La La Ru Ru Ru Ru La La Ru Ru Ru Ru La La Ru Ru Ru Ru La La Ru Ru Ru Ru La La Ru Ru Ru Ru La La Ru Ru Ru Ru La La Ru Ru Ru Ru La La Ru Ru Ru Ru La La Ru Ru Ru Ru", "substrate_atoms": 120, "positions_from_the_learned_potential_A": [[-3.76, 3.15, 6.64], [-4.71, 4.5, 7.46], [0.98, 6.21, 7.27], [-0.02, 7.71, 7.95], [1.17, 9.3, 8.29], [2.42, 5.88, 9.02], [-0.97, 7.39, 9.61], [-4.97, 3.86, 10.1], [1.24, 5.57, 10.91], [-0.0, 7.02, 11.23], [0.98, 8.61, 11.77], [0.0, 10.2, 12.31], [-1.24, 6.52, 12.63], [2.49, 8.23, 13.4], [-3.47, 4.67, 13.94], [0.0, 6.26, 14.49], [1.24, 7.97, 15.26], [-0.0, 9.43, 15.58], [-1.51, 5.87, 16.12], [2.49, 7.46, 16.67], [-3.73, 3.77, 16.98], [0.0, 5.49, 17.76], [1.51, 7.07, 18.3], [0.0, 8.66, 18.84], [-1.24, 5.23, 19.62], [2.49, 6.69, 19.93], [-3.99, 3.13, 20.48], [-4.97, 4.72, 21.02], [1.24, 6.18, 21.34], [0.0, 7.89, 22.11], [-5.97, 4.33, 22.68], [2.45, 5.87, 23.23], [-1.18, 7.64, 24.01], [-4.98, 3.95, 24.32], [0.95, 5.51, 24.93], [0.02, 7.18, 25.44], [1.36, 8.59, 25.86], [-2.82, 4.77, 26.54], [-0.76, 7.05, 27.2], [-4.33, 5.95, 27.95], [-1.28, 8.29, 6.64], [5.24, 4.5, 7.46], [-4.0, 6.21, 7.27], [2.46, 2.56, 7.95], [3.65, 4.15, 8.29], [-2.55, 5.88, 9.02], [1.52, 2.24, 9.61], [4.98, 3.86, 10.1], [-3.73, 5.57, 10.91], [2.48, 1.87, 11.23], [3.47, 3.47, 11.77], [2.49, 5.06, 12.31], [1.24, 1.37, 12.63], [-2.49, 8.23, 13.4], [6.48, 4.67, 13.94], [-4.97, 6.26, 14.49], [3.73, 2.82, 15.26], [2.49, 4.28, 15.58], [0.98, 0.72, 16.12], [-2.49, 7.46, 16.67], [-1.24, 8.92, 16.98], [-4.97, 5.49, 17.76], [-3.47, 7.07, 18.3], [2.49, 3.51, 18.84], [-6.22, 5.23, 19.62], [-2.49, 6.69, 19.93], [-1.51, 8.28, 20.48], [4.97, 4.72, 21.02], [-3.73, 6.18, 21.34], [2.49, 2.74, 22.11], [4.02, 4.33, 22.67], [-2.48, 5.95, 23.21], [1.18, 2.5, 23.87], [5.01, 3.93, 24.29], [-4.02, 5.54, 24.81], [2.4, 2.0, 25.25], [3.72, 3.39, 25.61], [7.3, 5.08, 26.81], [1.39, 1.73, 26.88], [-2.85, 8.02, 27.69], [1.21, 3.15, 6.64], [0.27, 4.5, 7.46], [-1.51, 1.06, 7.27], [-2.51, 2.56, 7.95], [-1.32, 4.15, 8.29], [-0.06, 0.73, 9.02], [4.0, 7.39, 9.61], [0.01, 3.86, 10.1], [6.22, 5.57, 10.91], [-2.49, 1.87, 11.23], [-1.51, 3.47, 11.77], [-2.49, 5.06, 12.31], [3.73, 6.52, 12.63], [-0.0, 3.08, 13.4], [1.51, 4.67, 13.94], [4.97, 6.26, 14.49], [-1.24, 2.82, 15.26], [-2.49, 4.28, 15.58], [3.47, 5.87, 16.12], [-0.0, 2.31, 16.67], [1.24, 3.77, 16.98], [4.97, 5.49, 17.76], [-0.98, 1.93, 18.3], [-2.49, 3.51, 18.84], [3.73, 5.23, 19.62], [-0.0, 1.54, 19.93], [0.98, 3.13, 20.48], [-0.0, 4.72, 21.02], [-1.24, 1.03, 21.34], [-2.49, 2.74, 22.11], [-1.0, 4.36, 22.63], [-0.06, 0.73, 23.22], [3.7, 7.61, 23.94], [-0.04, 3.98, 24.23], [5.97, 5.49, 24.93], [-2.51, 1.97, 25.29], [-1.26, 3.42, 25.64], [3.24, 4.86, 27.28], [4.12, 6.86, 27.02], [0.93, 4.25, 26.8], [-1.09, 3.29, 41.34], [1.34, 5.85, 41.36], [3.84, 7.14, 41.07], [3.83, 4.56, 41.08], [-1.77, 5.85, 39.83], [1.99, 3.27, 39.8], [2.88, 5.85, 38.33], [-2.63, 8.42, 38.34], [0.12, 4.56, 38.49], [0.1, 7.11, 38.51], [1.95, 3.28, 37.0], [-1.74, 5.83, 36.98], [-0.82, 3.28, 35.57], [1.08, 5.85, 35.57], [3.87, 7.13, 35.56], [3.83, 4.53, 35.58], [-1.75, 5.85, 34.14], [1.97, 3.27, 34.12], [2.87, 5.75, 32.72], [-2.64, 8.42, 32.73], [0.14, 4.53, 32.58], [0.05, 7.09, 32.64], [1.75, 3.25, 31.19], [-1.63, 5.75, 31.25], [-1.23, 3.22, 28.87], [1.24, 5.9, 29.39], [3.72, 7.08, 30.15], [3.9, 4.39, 29.9], [-1.91, 5.75, 28.75], [2.03, 3.13, 28.72], [-1.09, 8.43, 41.34], [-6.12, 5.85, 41.36], [-3.62, 7.14, 41.07], [-3.63, 4.56, 41.08], [5.69, 5.85, 39.83], [1.99, 8.41, 39.8], [-4.58, 5.85, 38.33], [-2.63, 3.27, 38.34], [0.12, 9.71, 38.49], [0.1, 1.97, 38.51], [1.95, 8.43, 37.0], [5.73, 5.83, 36.98], [-0.82, 8.42, 35.57], [-6.38, 5.85, 35.57], [-3.6, 7.13, 35.56], [-3.63, 4.53, 35.58], [5.71, 5.85, 34.14], [1.97, 8.41, 34.12], [-4.6, 5.89, 32.79], [-2.58, 3.29, 32.67], [0.04, 9.7, 32.76], [0.07, 1.94, 32.59], [1.94, 8.4, 31.5], [5.73, 5.9, 31.23], [-0.68, 8.39, 29.74], [0.92, 0.68, 29.8], [-3.54, 7.09, 30.18], [-3.91, 4.48, 29.98], [5.39, 5.69, 28.59], [-4.64, 3.3, 28.0]], "relaxed_positions_A": [[-3.76, 3.15, 6.64], [-4.71, 4.5, 7.46], [0.98, 6.21, 7.27], [-0.02, 7.71, 7.95], [1.17, 9.3, 8.29], [2.42, 5.88, 9.02], [-0.97, 7.39, 9.61], [-4.97, 3.86, 10.1], [1.24, 5.57, 10.91], [-0.0, 7.02, 11.23], [0.98, 8.61, 11.77], [0.0, 10.2, 12.31], [-1.24, 6.52, 12.63], [2.49, 8.23, 13.4], [-3.47, 4.67, 13.94], [0.0, 6.26, 14.49], [1.24, 7.97, 15.26], [0.0, 9.43, 15.58], [-1.51, 5.87, 16.12], [2.49, 7.46, 16.67], [-3.73, 3.77, 16.98], [0.0, 5.49, 17.76], [1.51, 7.07, 18.3], [0.0, 8.66, 18.84], [-1.24, 5.23, 19.62], [2.49, 6.69, 19.93], [-3.99, 3.13, 20.48], [-4.97, 4.72, 21.02], [1.24, 6.18, 21.34], [0.0, 7.89, 22.11], [-5.96, 4.32, 22.67], [2.44, 5.87, 23.24], [-1.19, 7.63, 24.01], [-4.97, 3.94, 24.32], [0.95, 5.51, 24.93], [0.02, 7.18, 25.45], [1.35, 8.59, 25.83], [-2.8, 4.76, 26.52], [-0.72, 7.05, 27.22], [-4.29, 5.89, 27.99], [-1.28, 8.29, 6.64], [5.24, 4.5, 7.46], [-4.0, 6.21, 7.27], [2.46, 2.56, 7.95], [3.65, 4.15, 8.29], [-2.55, 5.88, 9.02], [1.52, 2.24, 9.61], [4.98, 3.86, 10.1], [-3.73, 5.57, 10.91], [2.48, 1.87, 11.23], [3.47, 3.47, 11.77], [2.49, 5.06, 12.31], [1.24, 1.37, 12.63], [-2.49, 8.23, 13.4], [6.48, 4.67, 13.94], [-4.97, 6.26, 14.49], [3.73, 2.82, 15.26], [2.49, 4.28, 15.58], [0.98, 0.72, 16.12], [-2.49, 7.46, 16.67], [-1.24, 8.92, 16.98], [-4.97, 5.49, 17.76], [-3.47, 7.07, 18.3], [2.49, 3.51, 18.84], [-6.22, 5.23, 19.62], [-2.49, 6.69, 19.93], [-1.51, 8.28, 20.48], [4.97, 4.72, 21.02], [-3.73, 6.18, 21.34], [2.49, 2.74, 22.11], [4.01, 4.32, 22.66], [-2.49, 5.95, 23.21], [1.19, 2.49, 23.87], [5.0, 3.92, 24.29], [-4.01, 5.54, 24.81], [2.38, 1.99, 25.27], [3.7, 3.4, 25.63], [7.29, 5.11, 26.82], [1.43, 1.66, 26.92], [-2.85, 7.97, 27.7], [1.21, 3.15, 6.64], [0.27, 4.5, 7.46], [-1.51, 1.06, 7.27], [-2.51, 2.56, 7.95], [-1.32, 4.15, 8.29], [-0.06, 0.73, 9.02], [4.0, 7.39, 9.61], [0.01, 3.86, 10.1], [6.22, 5.57, 10.91], [-2.49, 1.87, 11.23], [-1.51, 3.47, 11.77], [-2.49, 5.06, 12.31], [3.73, 6.52, 12.63], [0.0, 3.08, 13.4], [1.51, 4.67, 13.94], [4.97, 6.26, 14.49], [-1.24, 2.82, 15.26], [-2.49, 4.28, 15.58], [3.47, 5.87, 16.12], [0.0, 2.31, 16.67], [1.24, 3.77, 16.98], [4.97, 5.49, 17.76], [-0.98, 1.93, 18.3], [-2.49, 3.51, 18.84], [3.73, 5.23, 19.62], [0.0, 1.54, 19.93], [0.98, 3.13, 20.48], [0.0, 4.72, 21.02], [-1.24, 1.03, 21.34], [-2.49, 2.74, 22.11], [-1.01, 4.35, 22.63], [-0.04, 0.73, 23.22], [3.71, 7.6, 23.93], [-0.03, 3.97, 24.24], [5.98, 5.48, 24.9], [-2.49, 1.96, 25.29], [-1.23, 3.4, 25.64], [3.28, 4.89, 27.38], [4.22, 6.84, 27.03], [0.96, 4.4, 26.89], [-1.11, 3.34, 41.46], [1.31, 5.9, 41.48], [3.82, 7.19, 41.19], [3.81, 4.61, 41.2], [-1.8, 5.91, 39.95], [1.96, 3.32, 39.92], [2.85, 5.91, 38.45], [-2.66, 8.48, 38.45], [0.1, 4.62, 38.61], [0.08, 7.17, 38.63], [1.93, 3.34, 37.12], [-1.76, 5.89, 37.1], [-0.85, 3.33, 35.69], [1.05, 5.91, 35.69], [3.84, 7.18, 35.68], [3.81, 4.58, 35.7], [-1.78, 5.9, 34.26], [1.95, 3.32, 34.24], [2.86, 5.79, 32.84], [-2.61, 8.46, 32.84], [0.16, 4.46, 32.65], [0.08, 7.05, 32.74], [1.82, 3.29, 31.29], [-1.64, 5.77, 31.36], [-1.26, 3.23, 28.91], [1.18, 5.81, 29.59], [3.71, 7.06, 30.22], [3.91, 4.31, 29.93], [-1.83, 5.67, 28.74], [2.04, 3.11, 28.73], [-1.11, 8.49, 41.46], [-6.15, 5.9, 41.48], [-3.64, 7.19, 41.19], [-3.65, 4.61, 41.2], [5.67, 5.91, 39.95], [1.96, 8.47, 39.92], [-4.61, 5.91, 38.45], [-2.66, 3.33, 38.45], [0.1, 9.77, 38.61], [0.08, 2.02, 38.63], [1.93, 8.48, 37.12], [5.7, 5.89, 37.1], [-0.85, 8.48, 35.69], [-6.41, 5.91, 35.69], [-3.62, 7.18, 35.68], [-3.65, 4.58, 35.7], [5.68, 5.9, 34.26], [1.95, 8.47, 34.24], [-4.67, 5.99, 32.89], [-2.71, 3.37, 32.8], [0.14, 9.72, 32.81], [-0.12, 1.97, 32.71], [1.86, 8.41, 31.45], [5.7, 5.96, 31.27], [-0.68, 8.38, 29.78], [0.92, 0.75, 29.89], [-3.48, 7.03, 30.18], [-3.94, 4.5, 30.07], [5.43, 5.69, 28.68], [-4.54, 3.24, 28.06]], "largest_force_eV_per_A": 0.014}, "notes_on_the_results": {"warnings": ["The joined cell has rearranged, moving an atom of Cu in CuBS₂ by 2.8 Å, and another search could end elsewhere.", "The crystals have begun to react or mix, and the values include that. These atoms have lost at least half of their shortest bonds to their own crystal, and are bonded to the other: 1 Cu of CuBS₂ (from S to Ru).", "Alone, the slab of LaRu₂ has rearranged, moving an atom of La by 1.2 Å. Its bare levels are that slab's, and the work is measured against it."]}, "run_times": ["structure search with the learned potential PET-MAD and D3 (180 atoms): 836 s on 16 vCPUs (AMD EPYC).", "r²SCAN+rVV10 potentials and edges of a bulk crystal in our DFT code (8 atoms): 5 s on 16 vCPUs (AMD EPYC).", "HSE06 band edges of a bulk crystal in our DFT code (8 atoms): 9 s on 16 vCPUs (AMD EPYC).", "r²SCAN+rVV10 relaxation of a slab in our DFT code, 9 runs (60 to 180 atoms): 63 to 1,581 s each on 16 vCPUs (AMD EPYC, Intel Xeon).", "r²SCAN+rVV10 single point of a slab in our DFT code, 3 runs (180 atoms): 263 to 480 s each on 60 vCPUs (Intel Xeon).", "r²SCAN+rVV10 single point of a slab in our DFT code, 4 runs (60 to 120 atoms): 60 to 176 s each on 16 vCPUs (AMD EPYC, Intel Xeon)."]}